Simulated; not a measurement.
{"series": "Reactions with SiH(CH3)3 in the gas: exchange of ligands, by its Si–H, at a precursor's CH2CHCH2", "what_changes": "the precursor, which may be a fragment of one or the product of its earlier exchanges, and may never have been made", "about": "These values are gathered from the members' own records, and the series may have further members that aren't given here. A pair of members is compared in the methods that have both. The methods disagree on it if two put it in opposite orders, each by more than any stated margin, and it's otherwise too close to tell if one is within that margin. Signs are counted likewise. A percentage is null where the mean size is within the margin. Agreement between methods doesn't show that they're right.", "quantities": [{"quantity": "the reaction's enthalpy at 298 K, in kJ/mol", "methods_and_checks": ["Single points in def2-TZVPD in PySCF, on ωB97X-D3(BJ) structures (or in a few cases ωB97X-V's) that the learned potential OrbMol-v2 proposed, with harmonic thermal terms. Each is one reaction of free molecules in the gas, which was listed by rule, and the pair may react faster in another way. Against measurements on small molecules, ωB97M-V missed three of our five marks. Its reaction enthalpies are off by 7 kJ/mol on average (8%) in 27 cases with no transition metal, which passed, and by 20 (24%) in 14 with one, which missed. Its 16 rates of abstraction are off threefold on average, which passed. Its 12 other rates are off twentyfold, and their changes between like cases by 106%, which missed. The worst are its only two of transition metals: Ti(NMe2)4 with NH3 is ten million times too slow, for no known reason, and Fe(CO)4 with H2, which changes spin, 20,000 times too fast. Its 20 activation energies are off by 7 kJ/mol (42%), which missed. In that order CCSD(T), which lacks that Ti case, is off by 6%, 16%, elevenfold, eightfold and 21%. Four more cases have no calculated rate. Nearly all the rates are of silanes and germanes, and none is of Mo, W, Ru, Rh or Ir, nor of an exchange between centres, a silylation, an addition to an oxo or a transfer of O."], "members": [{"member": "Co(CH2CHCH2)(CO)3 + SiH(CH3)3 → CoH(CO)3 + Si(CH2CHCH2)(CH3)3", "note": "Its own record has doubts.", "ωB97M-V": 55.7, "PW6B95-D3(BJ)": 57.1, "PBE0-D3(BJ)": 58.7, "r²SCAN-D4": 89.3}, {"member": "Mo(CH2CHCH2)Cp(CO)2 + SiH(CH3)3 → MoHCp(CO)2 + Si(CH2CHCH2)(CH3)3 (Cp is cyclopentadienyl, C5H5)", "ωB97M-V": 134.8, "PW6B95-D3(BJ)": 143.3, "PBE0-D3(BJ)": 143.6, "r²SCAN-D4": 144.8}, {"member": "Ni(CH2CHCH2)Cp + SiH(CH3)3 → NiHCp + Si(CH2CHCH2)(CH3)3 (Cp is cyclopentadienyl, C5H5) (NiHCp as a triplet)", "note": "Its own record has doubts.", "ωB97M-V": 83.3, "PW6B95-D3(BJ)": 91.6, "PBE0-D3(BJ)": 84.9, "r²SCAN-D4": 131.2}, {"member": "Rh(CH2CHCH2)3 + SiH(CH3)3 → RhH(CH2CHCH2)2 + Si(CH2CHCH2)(CH3)3", "ωB97M-V": 14.6, "PW6B95-D3(BJ)": 19.4, "PBE0-D3(BJ)": 13.4, "r²SCAN-D4": 19.4}], "agreement": {"margin": 4.0, "all methods": {"on_each_member's_sign": {"agree": 4, "disagree": 0}, "on_each_pair's_order": {"agree": 6, "disagree": 0}}, "PW6B95-D3(BJ) against ωB97M-V": {"on_each_member's_sign": {"agree": 4, "disagree": 0}, "on_each_pair's_order": {"agree": 6, "disagree": 0}, "mean_difference": 5.75, "mean_absolute_difference_as_percent_of_the_mean_size": 8.0, "mean_absolute_difference_in_changes_between_members_as_percent_of_their_mean_size": 6.4}, "PBE0-D3(BJ) against ωB97M-V": {"on_each_member's_sign": {"agree": 4, "disagree": 0}, "on_each_pair's_order": {"agree": 6, "disagree": 0}, "mean_difference": 3.05, "mean_absolute_difference_as_percent_of_the_mean_size": 5.1, "mean_absolute_difference_in_changes_between_members_as_percent_of_their_mean_size": 8.1}, "r²SCAN-D4 against ωB97M-V": {"on_each_member's_sign": {"agree": 4, "disagree": 0}, "on_each_pair's_order": {"agree": 6, "disagree": 0}, "mean_difference": 24.1, "mean_absolute_difference_as_percent_of_the_mean_size": 33.4, "mean_absolute_difference_in_changes_between_members_as_percent_of_their_mean_size": 39.4}}}, {"quantity": "the enthalpy of the fastest path's highest saddle over the free reactants at 298 K, in kJ/mol", "methods_and_checks": ["Single points in def2-TZVPD in PySCF, on ωB97X-D3(BJ) structures (or in a few cases ωB97X-V's) that the learned potential OrbMol-v2 proposed, with harmonic thermal terms. Each is one reaction of free molecules in the gas, which was listed by rule, and the pair may react faster in another way. Against measurements on small molecules, ωB97M-V missed three of our five marks. Its reaction enthalpies are off by 7 kJ/mol on average (8%) in 27 cases with no transition metal, which passed, and by 20 (24%) in 14 with one, which missed. Its 16 rates of abstraction are off threefold on average, which passed. Its 12 other rates are off twentyfold, and their changes between like cases by 106%, which missed. The worst are its only two of transition metals: Ti(NMe2)4 with NH3 is ten million times too slow, for no known reason, and Fe(CO)4 with H2, which changes spin, 20,000 times too fast. Its 20 activation energies are off by 7 kJ/mol (42%), which missed. In that order CCSD(T), which lacks that Ti case, is off by 6%, 16%, elevenfold, eightfold and 21%. Four more cases have no calculated rate. Nearly all the rates are of silanes and germanes, and none is of Mo, W, Ru, Rh or Ir, nor of an exchange between centres, a silylation, an addition to an oxo or a transfer of O."], "members": [{"member": "Co(CH2CHCH2)(CO)3 + SiH(CH3)3 → CoH(CO)3 + Si(CH2CHCH2)(CH3)3", "note": "Its own record has doubts.", "ωB97M-V": 126.4, "PW6B95-D3(BJ)": 133.7, "PBE0-D3(BJ)": 129.6, "r²SCAN-D4": 140.5}, {"member": "Mo(CH2CHCH2)Cp(CO)2 + SiH(CH3)3 → MoHCp(CO)2 + Si(CH2CHCH2)(CH3)3 (Cp is cyclopentadienyl, C5H5)", "ωB97M-V": 166.0, "PW6B95-D3(BJ)": 165.6, "PBE0-D3(BJ)": 168.8, "r²SCAN-D4": 174.7}, {"member": "Ni(CH2CHCH2)Cp + SiH(CH3)3 → NiHCp + Si(CH2CHCH2)(CH3)3 (Cp is cyclopentadienyl, C5H5) (NiHCp as a triplet)", "note": "Its own record has doubts.", "ωB97M-V": 99.7, "PW6B95-D3(BJ)": 108.6, "PBE0-D3(BJ)": 104.2, "r²SCAN-D4": 114.4}, {"member": "Rh(CH2CHCH2)3 + SiH(CH3)3 → RhH(CH2CHCH2)2 + Si(CH2CHCH2)(CH3)3", "ωB97M-V": 97.5, "PW6B95-D3(BJ)": 98.6, "PBE0-D3(BJ)": 90.2, "r²SCAN-D4": 92.3}], "agreement": {"margin": 4.0, "all methods": {"on_each_member's_sign": {"agree": 4, "disagree": 0}, "on_each_pair's_order": {"agree": 5, "disagree": 0, "too_close_to_tell": 1}}, "PW6B95-D3(BJ) against ωB97M-V": {"on_each_member's_sign": {"agree": 4, "disagree": 0}, "on_each_pair's_order": {"agree": 5, "disagree": 0, "too_close_to_tell": 1}, "mean_difference": 4.22, "mean_absolute_difference_as_percent_of_the_mean_size": 3.6, "mean_absolute_difference_in_changes_between_members_as_percent_of_their_mean_size": 14.7}, "PBE0-D3(BJ) against ωB97M-V": {"on_each_member's_sign": {"agree": 4, "disagree": 0}, "on_each_pair's_order": {"agree": 5, "disagree": 0, "too_close_to_tell": 1}, "mean_difference": 0.8, "mean_absolute_difference_as_percent_of_the_mean_size": 3.6, "mean_absolute_difference_in_changes_between_members_as_percent_of_their_mean_size": 15.4}, "r²SCAN-D4 against ωB97M-V": {"on_each_member's_sign": {"agree": 4, "disagree": 0}, "on_each_pair's_order": {"agree": 5, "disagree": 0, "too_close_to_tell": 1}, "mean_difference": 8.07, "mean_absolute_difference_as_percent_of_the_mean_size": 8.7, "mean_absolute_difference_in_changes_between_members_as_percent_of_their_mean_size": 28.0}}}]}